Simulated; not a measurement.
{"material": "I4₁md NbP(103) on C2/m In₂Si₂O₇(110)", "family": "metals on semiconductors and insulators", "design": {"substrate": "In2Si2O7", "film": "NbP", "fit": 1}, "method": "One abrupt interface between two stoichiometric slabs in vacuum, at 0 K, with the film strained to the substrate. Indices are on the axes of each space group's standard setting. Each crystal was relaxed beforehand in r²SCAN+rVV10 in VASP. The learned potential PET-MAD ranked its faces and endings, and with D3 chose the arrangement, and but for magnetic metals and some other magnets set the film's thinning and inner displacements and each slab's far face, which DFT holds as they are. r²SCAN+rVV10 in our DFT code (PAW, 480 eV, dipole correction) relaxed up to 6 Å on each side of the interface, and the same atoms of each slab alone, for up to three pairs of endings. The values are those of the pair with the highest work of separation less the cost of its two cuts, which is the potential's less what the bare slabs gain in DFT. Band edges are those of the unstrained bulk crystals in HSE06, plus any spin–orbit shift from r²SCAN in VASP, lined up by the atoms' potentials in each slab's middle, and followed to the interface along any field there.", "check_against_measurements": {"summary": "The barriers were compared with published measurements on 249 pairs, whatever face was measured and with a pair's two barriers related by its measured gap, and were 0.45 eV off for electrons and 0.53 for holes (root mean square), with the largest misses on wide gaps. Their differences between two substrates under one metal beat predicting none, though for electrons only narrowly without the gaps of over 5 eV, but those between two metals on one substrate didn't: they were 0.44 eV off against 0.38, though 70% of those measured at 0.2 eV or more had the right sign. The works were compared with those of 62 pairs, mostly from liquid drops on ceramics or glass and then raised by 28% (the median by which the solid metals' calculated surface energies exceed their liquids' measured surface tensions), and were 0.76 J/m² too high on average, most of all on nitrides, SiC and diamond, and their differences were worse than predicting none (1.04 against 0.54 J/m²). The dipole is unchecked. Where two metals' barriers were calculated to differ by 0.65 eV or more, the measured difference was typically a third of that, so a ranking of metals is the calculation's, and may not hold in real contacts. The 25 electron barriers that were calculated at 0.6 eV or less, with 1.5 eV or more for holes, were 0.5 eV too low on average. About a fifth of the library was added after this comparison: most of its magnets, ordered alloys and semimetals, every crystal of over 24 atoms, and those with Pr, Nd or a noble gas. Eleven electron barriers with those metals, seven of them Cr's, were then 0.77 eV off, or 0.43 without Cr on BN, which was 2.2 eV too low. Three more were stopped unfinished.", "properties": {"electron barrier": {"bar": "missed, with an error in a change of substrate of 0.63 eV, against a bar of 0.40 and 1.31 for predicting no change", "least_change_taken_as_resolved": "0.65 eV"}, "hole barrier": {"bar": "missed, with an error in a change of substrate of 0.80 eV, against a bar of 0.40 and 1.71 for predicting no change", "least_change_taken_as_resolved": "0.8 eV"}}, "failed": {"a barrier's change between two metals on one substrate": "an error of 0.44 eV, against a bar of 0.40 and 0.38 for predicting no change", "work of separation": "an error in a change of 1.04 J/m², against a bar of 0.45 and 0.54 for predicting no change"}}, "known_limit": "Against measurements of liquid metals on crystals with a gap, this method's works of separation did worse than predicting no change. They are those of ideal, clean faces, and can be many times the measured ones, above all on diamond, SiC and nitrides.", "warnings": ["Nothing tests how far the two crystals would react in time, or whether this interface could be grown. Other faces, endings or oxygen contents can give very different values."], "substrate": {"formula": "In2Si2O7", "space_group": "C2/m", "lattice_lengths_A": [6.643, 8.621, 4.704], "face": "(110)", "cells_in_the_ending": 1, "outer_planes_before_relaxing": "O₂, In at 0.4 Å, Si at 0.9 Å, O at 1.6 Å", "on_the_relaxed_bare_face": "each element's outermost atom lies at a depth of 0.0 Å for O, 0.7 Å for In and 0.9 Å for Si", "hse06_gap_eV": 4.78, "r2scan_rvv10_gap_without_spin_orbit_coupling_eV": 3.6, "spin_orbit_coupling_included": true, "bare_ionisation_energy_eV": 8.74, "bare_electron_affinity_eV": 3.97}, "film": {"formula": "NbP", "space_group": "I4_1md", "lattice_lengths_A": [3.334, 3.334, 11.399], "face": "(103)", "cells_in_the_ending": 1, "outer_planes_before_relaxing": "P, NbP at 0.6 Å, Nb at 1.3 Å, P at 2.5 Å", "on_the_relaxed_bare_face": "each element's outermost atom lies at a depth of 0.0 Å for P and 0.7 Å for Nb", "note": "The lattice lengths are the unstrained crystal's, and the bare levels the strained film's.", "bare_work_function_eV": 4.98}, "fit": "2 cells of NbP(103) on 2 of In₂Si₂O₇(110), with [010] along [1-12], in 50.7 Å² and 128 atoms; the film is strained by +3.9% and −3.5% in the plane and +0.0% along its normal", "values": {"electron_barrier_eV": 0.8, "hole_barrier_eV": 3.98, "work_of_separation_J_per_m2": 1.42, "shortest_distance_across_A": 2.17, "interface_dipole_eV": 0.21}, "standard_errors": {}, "definitions": {"electron_barrier_eV": "The substrate's conduction edge less the Fermi level.", "hole_barrier_eV": "The Fermi level less the substrate's valence edge.", "work_of_separation_J_per_m2": "The energy to part the interface into two relaxed slabs, with the film still strained.", "shortest_distance_across_A": "The shortest distance between an atom of the substrate and one of the film.", "interface_dipole_eV": "How far joining raises the film's levels against the substrate's, from where a common vacuum level puts them."}, "search": ["the learned potential PET-MAD, with D3's dispersion, relaxed 32 placings, and has a work of separation of 1.45 J/m² for this one", "In₂Si₂O₇ ends, before relaxing and in one cell of its face, in O₂, In at 0.4 Å, Si at 0.9 Å, O at 1.6 Å", "NbP ends, before relaxing and in one cell of its face, in P, NbP at 0.6 Å, Nb at 1.3 Å, P at 2.5 Å"], "other_endings": [], "bonding": "shortest distance across 2.17 Å (Nb–O, the film's atom first); contacts within 1.17 times their covalent radii and 0.7 Å of both atoms' shortest: Nb–O 5.9 per nm² at 2.17–2.46 Å, P–In 2.0 per nm² at 2.57 Å", "structure": {"cell_A": [[3.97, 5.392, 0.0], [-5.438, 5.392, 0.0], [0.0, 0.0, 46.08]], "symbols": "O O In Si O O O Si In O O O O In Si O O O Si In O O O O In Si O O O Si In O O O O In Si O O O Si In O O O O In Si O O O Si In O O O O In Si O O O Si In O O O O In Si O O O Si In O O O O In Si O O O Si In O O Nb Nb P P Nb Nb P P Nb Nb P P Nb Nb P P Nb Nb P P Nb Nb P P Nb Nb P P Nb Nb P P Nb Nb P P Nb Nb P P", "substrate_atoms": 88, "positions_from_the_learned_potential_A": [[-2.79, 5.77, 7.18], [-0.42, 2.64, 6.96], [0.97, 4.0, 7.64], [-2.05, 7.03, 7.9], [-3.15, 8.03, 8.65], [-1.09, 6.45, 9.08], [0.31, 4.26, 9.6], [-5.27, 5.47, 10.26], [1.77, 2.99, 10.72], [2.87, 4.82, 11.05], [-4.37, 6.44, 11.22], [-2.25, 7.63, 12.27], [0.6, 3.91, 12.28], [-2.94, 5.67, 12.7], [-1.33, 8.64, 13.16], [3.19, 4.39, 13.89], [0.15, 2.39, 14.3], [-3.62, 5.79, 14.71], [0.89, 1.54, 15.44], [2.5, 4.51, 15.89], [-1.03, 6.27, 16.32], [1.82, 2.55, 16.32], [-1.52, 9.12, 17.45], [-3.37, 5.41, 17.46], [-2.2, 7.17, 17.88], [0.14, 4.75, 18.33], [-0.05, 0.49, 19.07], [0.88, 3.89, 19.48], [-2.89, 7.29, 19.89], [1.63, 3.03, 20.62], [-1.47, 6.01, 21.07], [0.43, 2.37, 21.5], [2.55, 4.05, 21.5], [-0.04, 5.25, 22.57], [-2.59, 6.86, 22.74], [-1.45, 8.68, 23.03], [-3.89, 6.3, 23.52], [0.72, 2.14, 24.21], [-3.38, 5.36, 24.75], [-1.99, 8.93, 25.07], [2.48, 4.66, 25.82], [0.03, 2.44, 26.18], [1.64, 3.75, 26.9], [-1.66, 5.77, 26.67], [1.91, 5.77, 7.18], [-1.15, 8.03, 6.96], [-3.73, 4.0, 7.64], [-1.32, 1.64, 7.9], [-2.42, 2.64, 8.65], [-0.35, 1.06, 9.08], [-0.42, 9.66, 9.6], [-0.56, 5.47, 10.26], [-2.94, 2.99, 10.72], [-1.83, 4.82, 11.05], [0.33, 6.44, 11.22], [-1.52, 2.23, 12.27], [-0.14, 9.3, 12.28], [1.77, 5.67, 12.7], [-0.6, 3.25, 13.16], [-1.52, 4.39, 13.89], [-0.58, 7.79, 14.3], [1.08, 5.79, 14.71], [0.16, 6.93, 15.44], [-2.2, 4.51, 15.89], [-0.3, 0.87, 16.32], [1.08, 7.95, 16.32], [-0.78, 3.73, 17.45], [1.33, 5.41, 17.46], [-1.47, 1.77, 17.88], [-4.57, 4.75, 18.33], [-0.78, 5.88, 19.07], [-3.82, 3.89, 19.48], [1.82, 7.29, 19.89], [0.89, 8.43, 20.62], [3.24, 6.01, 21.07], [-0.3, 7.77, 21.5], [-2.15, 4.05, 21.5], [-4.78, 5.28, 22.62], [2.13, 6.85, 22.75], [-0.74, 3.3, 23.0], [0.87, 6.19, 23.54], [-0.02, 7.37, 24.25], [1.41, 5.19, 24.71], [-1.36, 3.67, 25.0], [-2.41, 4.63, 25.78], [-0.73, 7.61, 26.19], [-3.34, 3.74, 26.78], [3.35, 5.86, 26.42], [-0.5, 3.21, 39.03], [-3.27, 5.11, 38.64], [2.02, 3.46, 39.12], [-0.84, 5.48, 38.27], [1.22, 2.1, 37.01], [-1.46, 3.88, 36.33], [-3.69, 5.16, 36.27], [1.06, 4.23, 35.67], [-2.35, 6.3, 34.43], [0.37, 2.68, 33.8], [-1.82, 3.96, 33.79], [-4.54, 5.74, 33.18], [-0.5, 5.09, 31.93], [-3.23, 6.88, 31.31], [0.04, 2.75, 31.27], [-2.68, 4.55, 30.7], [1.4, 3.92, 29.31], [-1.42, 5.74, 28.85], [-3.64, 6.88, 28.85], [-0.92, 3.37, 28.36], [1.48, 5.91, 39.03], [-1.28, 7.8, 38.64], [0.03, 0.77, 39.12], [1.14, 8.17, 38.27], [3.2, 4.8, 37.01], [0.52, 6.57, 36.33], [-1.7, 7.86, 36.27], [-0.93, 1.53, 35.67], [-0.37, 8.99, 34.43], [2.35, 5.37, 33.8], [0.16, 6.66, 33.79], [-2.56, 8.43, 33.19], [1.49, 7.79, 31.93], [-1.24, 9.56, 31.33], [2.0, 5.42, 31.28], [-0.71, 7.24, 30.7], [-0.67, 1.16, 29.43], [0.58, 8.46, 28.85], [-1.6, 9.61, 28.88], [1.0, 6.18, 28.26]], "relaxed_positions_A": [[-2.79, 5.77, 7.18], [-0.42, 2.64, 6.96], [0.97, 4.0, 7.64], [-2.05, 7.03, 7.9], [-3.15, 8.03, 8.65], [-1.09, 6.45, 9.08], [0.31, 4.26, 9.6], [-5.27, 5.47, 10.26], [1.77, 2.99, 10.72], [2.87, 4.82, 11.05], [-4.37, 6.44, 11.22], [-2.25, 7.63, 12.27], [0.6, 3.91, 12.28], [-2.94, 5.67, 12.7], [-1.33, 8.64, 13.16], [3.19, 4.39, 13.89], [0.15, 2.39, 14.3], [-3.62, 5.79, 14.71], [0.89, 1.54, 15.44], [2.5, 4.51, 15.89], [-1.03, 6.27, 16.32], [1.82, 2.55, 16.32], [-1.52, 9.12, 17.45], [-3.37, 5.41, 17.46], [-2.2, 7.17, 17.88], [0.14, 4.75, 18.33], [-0.05, 0.49, 19.07], [0.88, 3.89, 19.48], [-2.89, 7.29, 19.89], [1.63, 3.03, 20.62], [-1.47, 6.01, 21.07], [0.43, 2.37, 21.5], [2.55, 4.05, 21.5], [-0.04, 5.26, 22.57], [-2.59, 6.88, 22.71], [-1.44, 8.68, 23.05], [-3.87, 6.28, 23.51], [0.73, 2.11, 24.2], [-3.34, 5.33, 24.71], [-1.98, 8.99, 25.07], [2.47, 4.68, 25.83], [0.04, 2.45, 26.18], [1.64, 3.74, 26.88], [-1.56, 5.72, 26.62], [1.91, 5.77, 7.18], [-1.15, 8.03, 6.96], [-3.73, 4.0, 7.64], [-1.32, 1.64, 7.9], [-2.42, 2.64, 8.65], [-0.35, 1.06, 9.08], [-0.42, 9.66, 9.6], [-0.56, 5.47, 10.26], [-2.94, 2.99, 10.72], [-1.83, 4.82, 11.05], [0.33, 6.44, 11.22], [-1.52, 2.23, 12.27], [-0.14, 9.3, 12.28], [1.77, 5.67, 12.7], [-0.6, 3.25, 13.16], [-1.52, 4.39, 13.89], [-0.58, 7.79, 14.3], [1.08, 5.79, 14.71], [0.16, 6.93, 15.44], [-2.2, 4.51, 15.89], [-0.3, 0.87, 16.32], [1.08, 7.95, 16.32], [-0.78, 3.73, 17.45], [1.33, 5.41, 17.46], [-1.47, 1.77, 17.88], [-4.57, 4.75, 18.33], [-0.78, 5.88, 19.07], [-3.82, 3.89, 19.48], [1.82, 7.29, 19.89], [0.89, 8.43, 20.62], [3.24, 6.01, 21.07], [-0.3, 7.77, 21.5], [-2.15, 4.05, 21.5], [-4.76, 5.27, 22.58], [2.11, 6.87, 22.72], [-0.72, 3.3, 23.02], [0.86, 6.21, 23.55], [-0.04, 7.38, 24.26], [1.43, 5.21, 24.7], [-1.36, 3.62, 24.98], [-2.38, 4.61, 25.76], [-0.8, 7.66, 26.24], [-3.29, 3.74, 26.78], [3.32, 5.88, 26.49], [-0.46, 3.16, 39.05], [-3.23, 5.05, 38.66], [2.06, 3.41, 39.14], [-0.8, 5.42, 38.29], [1.26, 2.05, 37.04], [-1.42, 3.82, 36.35], [-3.65, 5.11, 36.29], [1.1, 4.17, 35.69], [-2.31, 6.24, 34.45], [0.41, 2.62, 33.82], [-1.78, 3.91, 33.82], [-4.52, 5.68, 33.2], [-0.48, 5.03, 31.94], [-3.2, 6.84, 31.32], [0.05, 2.69, 31.29], [-2.65, 4.5, 30.7], [1.39, 3.85, 29.32], [-1.39, 5.73, 28.84], [-3.61, 6.83, 28.82], [-0.93, 3.34, 28.39], [1.52, 5.85, 39.05], [-1.24, 7.75, 38.66], [0.07, 0.72, 39.14], [1.18, 8.12, 38.29], [3.24, 4.74, 37.04], [0.56, 6.52, 36.35], [-1.66, 7.8, 36.29], [-0.89, 1.48, 35.69], [-0.33, 8.94, 34.45], [2.39, 5.32, 33.82], [0.2, 6.6, 33.82], [-2.54, 8.38, 33.2], [1.51, 7.74, 31.94], [-1.21, 9.52, 31.34], [2.02, 5.37, 31.28], [-0.7, 7.17, 30.75], [-0.62, 1.11, 29.4], [0.59, 8.38, 28.81], [-1.62, 9.51, 28.89], [1.01, 6.13, 28.31]], "largest_force_eV_per_A": 0.062}, "run_times": ["structure search with the learned potential PET-MAD and D3 (128 atoms): 328 s on 16 vCPUs (AMD EPYC).", "r²SCAN+rVV10 potentials and edges of a bulk crystal in our DFT code (11 atoms): 7 s on 16 vCPUs (AMD EPYC).", "HSE06 band edges of a bulk crystal in our DFT code (11 atoms): 8 s on 16 vCPUs (AMD EPYC).", "r²SCAN+rVV10 relaxation of a slab in our DFT code, 3 runs (40 to 128 atoms): 52 to 368 s each on 16 vCPUs (AMD EPYC).", "r²SCAN+rVV10 single point of a slab in our DFT code, 3 runs (40 to 128 atoms): 46 to 216 s each on 16 vCPUs (AMD EPYC)."]}